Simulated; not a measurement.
{"reaction": "Al(CH3)3 + SiH3NHSiH3 → Al(N(SiH3)2)(CH3)2 + CH4", "site": "SiH3NHSiH3 stands for an imide bridge. The surface is silicon nitride.", "what": "Exchange. It breaks Al–C and H–N, and makes Al–N and H–C.", "about": "In area-selective deposition, unwanted growth often starts at a few sites or flaws of the surface that should stay bare. This is one first reaction at such a site, of a precursor, a fragment of one, an inhibitor, a co-reactant or a by-product. The second reactant is a small molecule that stands for one site of a surface, and its other groups only cap the bonds that would go on into the solid. It's free in the gas, so it lacks the solid's stiffness, crowding and neighbouring sites, and a cap that bends round and binds can set a value or a trend. Each molecule is taken as a monomer, though some dimerise, as many of Al's do. The entropies and rates are those of two free molecules, so they don't give a chance of sticking to a surface. The reaction was listed by rule, so the same pair may react faster in another way, and its molecules may never have been made. A complex may be held by a cap, and needn't be the lowest. Formulas show which atoms were joined at the start, and no multiple bonds.", "method": {"program": "PySCF 2.15.1, in Gaussian basis sets with density fitting. Elements beyond Kr have scalar-relativistic core potentials, and lighter ones no relativity.", "search": "The learned potential OrbMol-v2 searched each molecule's shapes, conformers and spins. It sought the path from random guesses with the bonds half made, and by drawing the free molecules together, and followed each saddle down on both sides. Isomers of one complex are taken to interconvert freely.", "structures": "The lowest few forms of each molecule and the lowest path's saddles were relaxed in ωB97X-D3(BJ), in def2-TZVP with def2-SVP on C and H. So were that path's intermediates, and the reactants' complex and the deepest one where the potential binds them by over 34 kJ/mol, in one whole spin. That functional also gave the harmonic vibrations (by finite differences), the dipoles, the Mayer bond orders and the Hirshfeld charges, whose free atoms are spherical, spin-restricted Hartree–Fock ones.", "energies": "Single points on those structures in def2-TZVPD, with no counterpoise correction. ωB97M-V is the main method, and each molecule has the spin that is lowest in it. Open shells are unrestricted, and so is a singlet saddle, pair's complex or molecule with a partly filled d shell, where ωB97X-D3(BJ) finds that lower. Those states were tested for stability only in that functional, from which the others start. The d⁰ molecules of Cr, Ru and Os were tested too, unless a doubt says otherwise, but are taken as open shells only where all four functionals prefer that by 8 kJ/mol or more, since exact exchange favours it. Other singlet molecules are restricted and untested. r²SCAN has no exact exchange, and usually puts barriers too low. Spin–orbit coupling is left out, but for the levels of free O, OH and halogen atoms, which are from separate first-order PBE0 runs in our DFT code.", "CCSD(T)": "On restricted Hartree–Fock orbitals with a frozen core, in def2-TZVPP, plus MP2's change on going to def2-QZVPP. It isn't extrapolated to a complete basis. Transition metals' outer s and p shells, and the d shells of Ga to Br and In to I, are correlated in these valence bases with no counterpoise correction, which overbinds their saddles and complexes (by up to 26 kJ/mol, or 39%, in a few tests in MP2).", "thermal_terms": "Ideal gases at 1 bar, of rigid rotors with unscaled harmonic vibrations, each in one conformer. The entropy of modes under about 100 cm⁻¹ is damped by Grimme's formula. All the methods share these terms.", "rates": "Transition-state theory from the free reactants over each saddle, with Eckart's tunnelling. That is in series with their meeting, as hard spheres 5 Å across, and with the products' parting, by detailed balance with such a meeting (or for a single product, with its falling apart at kT/h). They're forward rates, in the limit of high pressure, with any complex in a steady state. An error of 10 kJ/mol changes one eightfold at 300 °C. The shared entropies' error can be tenfold too, and isn't in the spread."}, "known_errors": ["Against measurements on small molecules, ωB97M-V missed three of our five marks. Its reaction enthalpies are off by 7 kJ/mol on average (8%) in 27 cases with no transition metal, which passed, and by 20 (24%) in 14 with one, which missed. Its 16 rates of abstraction are off threefold on average, which passed. Its 12 other rates are off twentyfold, and their changes between like cases by 106%, which missed. The worst are its only two of transition metals: Ti(NMe2)4 with NH3 is ten million times too slow, for no known reason, and Fe(CO)4 with H2, which changes spin, 20,000 times too fast. Its 20 activation energies are off by 7 kJ/mol (42%), which missed. In that order CCSD(T), which lacks that Ti case, is off by 6%, 16%, elevenfold, eightfold and 21%. Four more cases have no calculated rate. Nearly all the rates are of silanes and germanes, and none is of Mo, W, Ru, Rh or Ir, nor of an exchange between centres, a silylation, an addition to an oxo or a transfer of O.", "In 47 random cases with a rate, most of them small, a separate search from other random starts gave one over ten times higher in 1 (2%), by 300,000 times, and over ten times lower in 2.", "DFT refines only the potential's lowest saddle for a stage, unless that fails. ", "No site's model was checked against a measurement on a surface. So a small difference between two sites may be chance."], "molecules": {"Al(CH3)3": {"spin": "singlet", "reacting_bonds": ["Al–C 1.96 Å, order 1.05"], "dipole_D": 0.01, "symmetry_number": 6}, "SiH3NHSiH3": {"spin": "singlet", "reacting_bonds": ["H–N 1.01 Å, order 0.91"], "dipole_D": 0.92, "symmetry_number": 2}, "Al(N(SiH3)2)(CH3)2": {"spin": "singlet", "reacting_bonds": ["Al–N 1.80 Å, order 1.03"], "charges_e": ["Al +0.61"], "dipole_D": 1.39, "symmetry_number": 2}, "CH4": {"spin": "singlet", "reacting_bonds": ["H–C 1.10 Å, order 1.00"], "dipole_D": 0.0, "symmetry_number": 12}}, "reaction_enthalpy_at_298_K_kJ_mol": {"ωB97M-V": -115.7, "PW6B95-D3(BJ)": -119.2, "PBE0-D3(BJ)": -113.8, "r²SCAN-D4": -119.4, "CCSD(T)": -118.3, "range": "5.6 kJ/mol, 5% of their mean size", "signs": "agree"}, "of_which_zero_point_kJ_mol": 3.7, "reaction_entropy_at_298_K_J_mol_K": -44.4, "ωB97M-V_reaction_free_energy_at_1_bar_kJ_mol": {"100 °C": -99.5, "200 °C": -95.6, "300 °C": -91.6, "400 °C": -87.7}, "paths": [{"whole_spin": "singlet", "tries": 128, "path": "The lowest found. A lower one may exist.", "stages": [{"saddle_between": "the reactants' complex and the products' complex, by descents on the potential, whose saddle is like this one", "imaginary_mode_cm-1": "1452i", "enthalpy_over_the_free_reactants_at_298_K_kJ_mol": {"ωB97M-V": 11.3, "PW6B95-D3(BJ)": 7.5, "PBE0-D3(BJ)": -4.4, "r²SCAN-D4": -9.5, "CCSD(T)": 12.6, "range": "22.1 kJ/mol, 244% of their mean size", "signs": "differ"}, "of_which_zero_point_kJ_mol": -0.4, "entropy_at_298_K_J_mol_K": -190.4, "parting": ["Al–C 2.13 Å, order 0.67", "H–N 1.28 Å, order 0.38"], "forming": ["Al–N 1.97 Å, order 0.51", "H–C 1.48 Å, order 0.42"], "other_bonds_between_the_two": ["Al–H 1.78 Å, order 0.18"], "charge_on_the_first_reactants_atoms_e": 0.02, "structure_Å": "Al 0.00 0.00 0.00; C -0.37 1.06 1.81; H -1.08 0.73 2.58; H -0.24 2.15 1.88; H 0.61 0.63 2.13; C -0.06 -1.93 0.32; H -0.17 -2.49 -0.63; H 0.88 -2.27 0.78; H -0.88 -2.24 0.98; C 1.44 0.87 -0.99; H 1.36 1.97 -1.02; H 1.48 0.52 -2.04; H 2.42 0.63 -0.54; Si -3.10 -0.40 -0.40; H -4.37 0.30 -0.74; H -3.18 -0.94 0.98; H -2.91 -1.53 -1.35; N -1.77 0.72 -0.48; H -1.30 1.01 0.67; Si -1.78 2.08 -1.57; H -3.18 2.55 -1.77; H -1.21 1.72 -2.89; H -0.98 3.17 -0.96"}], "lowest_complexes_found": [{"what": "the reactants' complex", "enthalpy_over_the_free_reactants_at_298_K_kJ_mol": {"ωB97M-V": -70.4, "PW6B95-D3(BJ)": -71.0, "PBE0-D3(BJ)": -71.5, "r²SCAN-D4": -69.9, "range": "1.6 kJ/mol, 2% of their mean size", "signs": "agree"}, "entropy_at_298_K_J_mol_K": -186.7, "parting": ["Al–C 1.98 Å, order 1.05", "H–N 1.02 Å, order 0.88"], "forming": ["Al–N 2.09 Å, order 0.42", "H–C 2.92 Å, order 0.00"], "charge_on_the_first_reactants_atoms_e": -0.26}]}], "rates": {"°C": [100, 200, 300, 400], "log10_rate_constant_cm3_per_molecule_and_s": {"ωB97M-V": [-17.4, -16.9, -16.6, -16.2], "PW6B95-D3(BJ)": [-16.9, -16.5, -16.2, -16.0], "PBE0-D3(BJ)": [-15.6, -15.5, -15.3, -15.2], "r²SCAN-D4": [-14.9, -14.9, -14.9, -14.8], "CCSD(T)": [-17.5, -17.1, -16.7, -16.3], "range": [2.6, 2.2, 1.8, 1.5]}, "ωB97M-V_log10_chance_per_collision": [-7.9, -7.5, -7.2, -6.9], "ωB97M-V_limited_at_300_°C_by": "a saddle", "ωB97M-V_tunnelling_factor_at_the_highest_saddle": [3.1, 2.0, 1.6, 1.4]}, "run_times": ["search over shapes, conformers and spins, with the learned potential OrbMol-v2, 4 runs (5 to 18 atoms): 9 to 55 s each on 4 vCPUs (AMD EPYC, Intel Xeon).", "ωB97X-D3(BJ) relaxations and vibrations, and single points in four functionals, in PySCF, 3 runs (5 to 13 atoms): 15 to 320 s each on 4 vCPUs (AMD EPYC, Intel Xeon).", "ωB97X-D3(BJ) relaxations and vibrations, and single points in four functionals, in PySCF (18 atoms): 828 s on 8 vCPUs (AMD EPYC).", "search for a reaction's path, with the learned potential OrbMol-v2, 2 runs (23 atoms): 318 to 682 s each on 16 vCPUs (AMD EPYC, Intel Xeon).", "ωB97X-D3(BJ) saddle search and vibrations, and single points in four functionals, in PySCF (23 atoms): 1,942 s on 8 vCPUs (AMD EPYC).", "ωB97X-D3(BJ) relaxation of a complex, its vibrations, and single points in four functionals, in PySCF (23 atoms): 1,810 s on 8 vCPUs (Intel Xeon).", "CCSD(T) in a triple-zeta basis, and MP2 in that and a quadruple-zeta one, in PySCF (23 atoms): 4,004 s on 32 vCPUs (AMD EPYC).", "CCSD(T) in a triple-zeta basis, and MP2 in that and a quadruple-zeta one, in PySCF, 2 runs (10 to 13 atoms): 98 to 398 s each on 8 vCPUs (AMD EPYC).", "CCSD(T) in a triple-zeta basis, and MP2 in that and a quadruple-zeta one, in PySCF (18 atoms): 2,125 s on 16 vCPUs (AMD EPYC).", "CCSD(T) in a triple-zeta basis, and MP2 in that and a quadruple-zeta one, in PySCF (5 atoms): 7 s on 4 vCPUs (AMD EPYC)."]}